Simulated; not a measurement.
{"formula": "Sr3PtGa10O20", "space_group": "C2/m", "property": "effective masses", "method": {"name": "r²SCAN without spin–orbit coupling or phonons, as the bare bands' conductivity masses, averaged over each edge's carriers at 300 K", "program": "The DFT code and BoltzTraP2 26.3.1"}, "notes": ["A carrier's mass is the harmonic mean over directions.", "The distance to the next band is the least at one k-point, among the states within 0.1 eV of the edge.", "Spin–orbit coupling on its heavy atoms can change the masses markedly.", "Values are capped at 50 mₑ. A heavier mass is only rough, and the interpolation's noise can make it far too light.", "Coordinates of k are in the reciprocal axes of the conventional cell.", "The remaining notes are on the crystal's structure and ground state.", "In our tests on compounds of Rh, Ir, Pd, Pt or Au with oxygen or a halogen, the gap in r²SCAN was typically 30 to 50% narrower than HSE06's, which may itself be too wide."], "caution": "Some of these results are doubtful; see the notes after them.", "values": {"electron_mass_mₑ": 0.37, "electron_masses_by_direction_mₑ": {"along b": 0.35, "at 7° from [10−1]": 0.36, "at 23° from the normal to the ab plane": 0.41}, "electron_density_of_states_mass_mₑ": 0.36, "effective_density_of_conduction_states_at_300_K_per_cm3": 5.5e+18, "conduction_bottom_at": "Γ", "distance_to_the_next_conduction_band_eV": 0.4, "hole_mass_mₑ": 3.1, "hole_masses_by_direction_mₑ": {"along c": 1.1, "normal to the bc plane": "over 50", "along b": "over 50"}, "hole_density_of_states_mass_mₑ": 6.5, "effective_density_of_valence_states_at_300_K_per_cm3": 4.2e+20, "valence_top_at": "zone-boundary point k = (1, 0, −0.5)", "distance_to_the_next_valence_band_eV": 0.19}, "structure": {"cell": {"a": 15.5, "b": 11.626, "c": 5.178, "beta": 108.96}, "sites": [["Sr", "2a", 0, 0, 0], ["Sr", "4i", 0.2746, 0, 0.2929], ["Pt", "2b", 0, 0.5, 0], ["Ga", "4h", 0, 0.3664, 0.5], ["Ga", "8j", 0.1386, 0.283, 0.1673], ["Ga", "8j", 0.1424, 0.136, 0.6543], ["O", "4i", 0.0946, 0, 0.4933], ["O", "4i", 0.4327, 0, 0.5993], ["O", "8j", 0.0756, 0.3813, 0.8865], ["O", "8j", 0.08, 0.2522, 0.4223], ["O", "8j", 0.1409, 0.1404, 0.009], ["O", "8j", 0.2406, 0.3627, 0.3498]], "relaxed_in": "r²SCAN", "starting_structure": "a guess, made by putting other elements into another crystal's structure, and relaxing or resizing it with learned potentials"}, "ground_state": {"method": "r²SCAN", "program": "dft", "energy_above_hull_meV_per_atom": 0, "magnetic_order": "none"}, "notes_on_the_results": {"notes": ["Holes, whose edge lies at the zone-boundary point k = (1, 0, −0.5): 1.05 mₑ along c, 310 normal to the bc plane and 670 along b, with a harmonic mean of 3.12. Their density-of-states mass, with all bands and valleys, is 6.54 mₑ. At the edge's own wavevector, the next band lies 0.32 eV lower. Among the states within 0.1 eV of the edge, that vertical distance falls to about 0.19 eV."], "on_the_method": {"known_error": "We have no test on bands as narrow as its holes', whose masses depend strongly on the functional, and whose real carriers often hop as small polarons."}}, "run_times": {"this_property": ["r²SCAN single point with band energies, 6 runs (34 atoms, 24 k-points): from 17 s (bands at 52 k-points) to 77 s (bands at 260 k-points) on 16 vCPUs (AMD EPYC), summing to 4.2 min.", "BoltzTraP2, band interpolation and Boltzmann transport (34 atoms, 4 bands, 579 irreducible k-points): 17 s on 4 vCPUs (AMD EPYC).", "Together these used 68 vCPU-minutes."]}}